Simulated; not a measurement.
{"formula": "Fr5Rb3H8", "space_group": "R-3m", "property": "band gap", "method": {"name": "HSE06, without phonons or spin–orbit coupling, but for the values that name the coupling", "program": "dft", "known_error": "In our tests on 150 semiconductors to which it gave 1 to 4 eV, HSE06 missed the measured gap by 0.3 eV on average, and was up to about 1 eV too narrow in ionic ones."}, "notes": ["The change that spin–orbit coupling makes to the gap is from HSE06 made self-consistent with it.", "In our tests on 16 gaps under 4 eV, HSE06 with the coupling was 0.2 eV narrower than measured on average, and it can be 1 eV narrower in an ionic crystal.", "The remaining notes are on the crystal's structure and ground state.", "Nearly all the compounds of Fr from which the hull is built are copies of like elements' compounds, so a missing competing phase is likelier than usual."], "structure": {"cell": {"a": 8.808, "c": 21.712}, "sites": [["Fr", "3a", 0, 0, 0], ["Fr", "3b", 0, 0, 0.5], ["Fr", "9d", 0.5, 0, 0.5], ["Rb", "9e", 0.5, 0, 0], ["H", "6c", 0, 0, 0.2569], ["H", "18h", 0.1618, 0.8382, 0.5881]], "relaxed_in": "r²SCAN+rVV10", "starting_structure": "a guess, made by putting other elements into another crystal's structure, with its cell estimated from like compounds, by learned potentials and a fit to DFT's volumes"}, "values": {"band_gap_eV": 2.85, "gap_type": "direct", "valence_top_at": "Γ", "conduction_bottom_at": "Γ", "least_direct_gap_eV": 2.85, "band_gap_with_spin_orbit_eV": 2.76, "least_direct_gap_with_spin_orbit_eV": 2.76}, "ground_state": {"method": "r²SCAN+rVV10", "program": "dft", "energy_above_hull_meV_per_atom": 10, "band_gap_eV": 2.23, "band_gap_with_spin_orbit_eV": 2.16, "magnetic_order": "none"}, "run_times": {"this_property": ["HSE06 single point with band energies (16 atoms, 3×3×3 k-mesh, bands at 1 k-point): 10 s on 32 vCPUs (AMD EPYC).", "HSE06 single point (16 atoms, 2×2×2 k-mesh): 12 s on 16 vCPUs (Intel Xeon).", "HSE06+SOC single point (16 atoms, 2×2×2 k-mesh): 2.2 min on 32 vCPUs (AMD EPYC).", "Together these used 79 vCPU-minutes."]}}